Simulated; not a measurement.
{"material": "Pm-3m Pd₃Sn(110) on F-43m BAs(110)", "family": "metals on semiconductors and insulators", "design": {"substrate": "BAs", "film": "Pd3Sn", "fit": 1}, "method": "One abrupt interface between two stoichiometric slabs in vacuum, at 0 K, with the film strained to the substrate. Indices are on the axes of each space group's standard setting. Each crystal was relaxed beforehand in r²SCAN+rVV10 in VASP. The learned potential PET-MAD ranked its faces and endings, and with D3 chose the arrangement, and but for magnetic metals and some other magnets set the film's thinning and inner displacements and each slab's far face, which DFT holds as they are. r²SCAN+rVV10 in our DFT code (PAW, 480 eV, dipole correction) relaxed up to 6 Å on each side of the interface, and the same atoms of each slab alone, for up to three pairs of endings. The values are those of the pair with the highest work of separation less the cost of its two cuts, which is the potential's less what the bare slabs gain in DFT. Band edges are those of the unstrained bulk crystals in HSE06, plus any spin–orbit shift from r²SCAN in VASP, lined up by the atoms' potentials in each slab's middle, and followed to the interface along any field there.", "check_against_measurements": {"summary": "The barriers were compared with published measurements on 249 pairs, whatever face was measured and with a pair's two barriers related by its measured gap, and were 0.45 eV off for electrons and 0.53 for holes (root mean square), with the largest misses on wide gaps. Their differences between two substrates under one metal beat predicting none, though for electrons only narrowly without the gaps of over 5 eV, but those between two metals on one substrate didn't: they were 0.44 eV off against 0.38, though 70% of those measured at 0.2 eV or more had the right sign. The works were compared with those of 62 pairs, mostly from liquid drops on ceramics or glass and then raised by 28% (the median by which the solid metals' calculated surface energies exceed their liquids' measured surface tensions), and were 0.76 J/m² too high on average, most of all on nitrides, SiC and diamond, and their differences were worse than predicting none (1.04 against 0.54 J/m²). The dipole is unchecked. Where two metals' barriers were calculated to differ by 0.65 eV or more, the measured difference was typically a third of that, so a ranking of metals is the calculation's, and may not hold in real contacts. The 25 electron barriers that were calculated at 0.6 eV or less, with 1.5 eV or more for holes, were 0.5 eV too low on average. About a fifth of the library was added after this comparison: most of its magnets, ordered alloys and semimetals, every crystal of over 24 atoms, and those with Pr, Nd or a noble gas. Eleven electron barriers with those metals, seven of them Cr's, were then 0.77 eV off, or 0.43 without Cr on BN, which was 2.2 eV too low. Three more were stopped unfinished.", "properties": {"electron barrier": {"bar": "missed, with an error in a change of substrate of 0.63 eV, against a bar of 0.40 and 1.31 for predicting no change", "least_change_taken_as_resolved": "0.65 eV"}, "hole barrier": {"bar": "missed, with an error in a change of substrate of 0.80 eV, against a bar of 0.40 and 1.71 for predicting no change", "least_change_taken_as_resolved": "0.8 eV"}}, "failed": {"a barrier's change between two metals on one substrate": "an error of 0.44 eV, against a bar of 0.40 and 0.38 for predicting no change", "work of separation": "an error in a change of 1.04 J/m², against a bar of 0.45 and 0.54 for predicting no change"}}, "known_limit": "Against measurements of liquid metals on crystals with a gap, this method's works of separation did worse than predicting no change. They are those of ideal, clean faces, and can be many times the measured ones, above all on diamond, SiC and nitrides. Our DFT code often warns that a k-mesh, which is shifted off Γ, lacks the crystal's symmetry. For 107 bulk crystals with that warning, the HSE06 gaps were within 0.1 eV of VASP's. Its effect on the slabs is untested.", "warnings": ["Nothing tests how far the two crystals would react in time, or whether this interface could be grown. Other faces, endings or oxygen contents can give very different values."], "caution": "Some of these results are doubtful; see the notes after them.", "substrate": {"formula": "BAs", "space_group": "F-43m", "lattice_lengths_A": [4.78, 4.78, 4.78], "face": "(110)", "cells_in_the_ending": 1, "outer_planes_before_relaxing": "BAs, BAs at 1.7 Å", "on_the_relaxed_bare_face": "each element's outermost atom lies at a depth of 0.0 Å for As and 0.5 Å for B", "hse06_gap_eV": 1.75, "r2scan_rvv10_gap_without_spin_orbit_coupling_eV": 1.34, "spin_orbit_coupling_included": true, "bare_ionisation_energy_eV": 5.45, "bare_electron_affinity_eV": 3.69}, "film": {"formula": "Pd3Sn", "space_group": "Pm-3m", "lattice_lengths_A": [3.993, 3.993, 3.993], "face": "(110)", "cells_in_the_ending": 1, "outer_planes_before_relaxing": "Pd₂, PdSn at 1.4 Å, Pd₂ at 2.8 Å", "on_the_relaxed_bare_face": "each element's outermost atom lies at a depth of 0.0 Å for Pd and 1.2 Å for Sn", "note": "The lattice lengths are the unstrained crystal's, and the bare levels the strained film's.", "bare_work_function_eV": 4.39}, "fit": "3 cells of Pd₃Sn(110) on 4 of BAs(110), with [1-11] along [1-10], in 64.6 Å² and 172 atoms; the film is strained by −2.2% and −2.2% in the plane and +2.6% along its normal", "values": {"electron_barrier_eV": 1.44, "hole_barrier_eV": 0.32, "work_of_separation_J_per_m2": 2.31, "shortest_distance_across_A": 2.11, "interface_dipole_eV": -0.74}, "standard_errors": {}, "definitions": {"electron_barrier_eV": "The substrate's conduction edge less the Fermi level.", "hole_barrier_eV": "The Fermi level less the substrate's valence edge.", "work_of_separation_J_per_m2": "The energy to part the interface into two relaxed slabs, with the film still strained.", "shortest_distance_across_A": "The shortest distance between an atom of the substrate and one of the film.", "interface_dipole_eV": "How far joining raises the film's levels against the substrate's, from where a common vacuum level puts them."}, "search": ["the learned potential PET-MAD, with D3's dispersion, relaxed 32 placings of 3 pairs of endings, and has a work of separation of 2.50 J/m² for this one", "BAs ends, before relaxing and in one cell of its face, in BAs, BAs at 1.7 Å", "Pd₃Sn ends, before relaxing and in one cell of its face, in Pd₂, PdSn at 1.4 Å, Pd₂ at 2.8 Å"], "other_endings": ["in the same DFT with Pd₃Sn ending in Pd, PdSn at 1.4 Å, Pd₂ at 2.8 Å (the cut goes through a plane of Pd₂, and leaves it partly filled, with Pd), which ranks 0.55 J/m² behind: electron barrier 1.42 eV, hole barrier 0.33 eV, dipole −0.91 eV and work of separation 1.93 J/m², with a bare work function of 4.20 eV for Pd₃Sn and Pd–B nearest across (its joined cell's furthest atom, of Pd, moved 1.64 Å; less sure, for states deep in a bare slab's gap and a rearranged joined cell)", "in the same DFT with Pd₃Sn ending in PdSn, Pd₂ at 1.4 Å, PdSn at 2.8 Å, which ranks 0.96 J/m² behind: electron barrier 1.43 eV, hole barrier 0.33 eV, dipole −0.61 eV and work of separation 1.35 J/m², with a bare work function of 4.51 eV for Pd₃Sn and Pd–B nearest across (its joined cell's furthest atom, of Pd, moved 0.43 Å; less sure, for states deep in a bare slab's gap)"], "bonding": "shortest distance across 2.11 Å (Pd–B, the film's atom first); contacts within 1.17 times their covalent radii and 0.7 Å of both atoms' shortest: Pd–B 6.2 per nm² at 2.11–2.16 Å, Pd–As 6.2 per nm² at 2.37–2.53 Å", "structure": {"cell_A": [[6.761, 0.0, 0.0], [0.0, 9.561, 0.0], [0.0, 0.0, 50.4]], "symbols": "B As B As B As B As B As B As B As B As B As B As B As B As B As B As B As B As B As B As B As B As B As B As B As B As B As B As B As B As B As B As B As B As B As B As B As B As B As B As B As B As B As B As B As B As B As B As B As B As B As B As B As B As B As B As B As B As Pd Sn Pd Pd Pd Sn Pd Pd Pd Sn Pd Pd Pd Sn Pd Pd Pd Sn Pd Pd Pd Sn Pd Pd Pd Sn Pd Pd Pd Sn Pd Pd Pd Sn Pd Pd Pd Sn Pd Pd Pd Sn Pd Pd Pd Sn Pd Pd Pd Sn Pd Pd Pd Sn Pd Pd Pd Sn Pd Pd", "substrate_atoms": 112, "positions_from_the_learned_potential_A": [[1.69, 2.12, 7.29], [6.76, 1.12, 6.77], [6.76, 4.78, 8.59], [1.69, 3.61, 8.61], [1.69, 2.38, 10.31], [0.0, 1.19, 10.3], [0.0, 0.0, 11.99], [1.69, 3.59, 11.99], [1.69, 2.39, 13.68], [0.0, 1.2, 13.68], [0.0, 0.0, 15.37], [1.69, 3.59, 15.37], [1.69, 2.39, 17.06], [0.0, 1.2, 17.06], [0.0, 4.78, 18.75], [1.69, 3.59, 18.75], [1.69, 2.39, 20.44], [0.0, 1.2, 20.44], [0.0, 0.0, 22.13], [1.69, 3.59, 22.13], [1.69, 2.39, 23.82], [0.0, 1.2, 23.82], [0.0, 0.0, 25.51], [1.68, 3.58, 25.5], [1.7, 2.37, 27.18], [6.75, 1.2, 27.22], [6.71, 9.41, 28.75], [1.74, 3.63, 28.82], [1.69, 6.9, 7.29], [6.76, 5.9, 6.77], [6.76, 9.56, 8.59], [1.69, 8.39, 8.61], [1.69, 7.16, 10.31], [0.0, 5.97, 10.3], [0.0, 4.78, 11.99], [1.69, 8.37, 11.99], [1.69, 7.17, 13.68], [0.0, 5.98, 13.68], [0.0, 4.78, 15.37], [1.69, 8.37, 15.37], [1.69, 7.17, 17.06], [0.0, 5.98, 17.06], [0.0, 9.56, 18.75], [1.69, 8.37, 18.75], [1.69, 7.17, 20.44], [0.0, 5.98, 20.44], [0.0, 4.78, 22.13], [1.69, 8.37, 22.13], [1.69, 7.17, 23.82], [0.0, 5.98, 23.82], [0.0, 4.79, 25.51], [1.69, 8.36, 25.5], [1.71, 7.15, 27.17], [6.76, 5.99, 27.23], [6.74, 4.63, 28.74], [1.71, 8.43, 28.8], [5.07, 2.12, 7.29], [3.38, 1.12, 6.77], [3.38, 4.78, 8.59], [5.07, 3.61, 8.61], [5.07, 2.38, 10.31], [3.38, 1.19, 10.3], [3.38, 0.0, 11.99], [5.07, 3.59, 11.99], [5.07, 2.39, 13.68], [3.38, 1.2, 13.68], [3.38, 0.0, 15.37], [5.07, 3.59, 15.37], [5.07, 2.39, 17.06], [3.38, 1.2, 17.06], [3.38, 4.78, 18.75], [5.07, 3.59, 18.75], [5.07, 2.39, 20.44], [3.38, 1.2, 20.44], [3.38, 0.0, 22.13], [5.07, 3.59, 22.13], [5.07, 2.39, 23.82], [3.38, 1.2, 23.82], [3.38, 9.55, 25.49], [5.07, 3.59, 25.5], [5.07, 2.35, 27.13], [3.38, 1.2, 27.17], [3.41, 0.03, 28.83], [4.99, 3.47, 28.87], [5.07, 6.9, 7.29], [3.38, 5.9, 6.77], [3.38, 9.56, 8.59], [5.07, 8.39, 8.61], [5.07, 7.16, 10.31], [3.38, 5.97, 10.3], [3.38, 4.78, 11.99], [5.07, 8.37, 11.99], [5.07, 7.17, 13.68], [3.38, 5.98, 13.68], [3.38, 4.78, 15.37], [5.07, 8.37, 15.37], [5.07, 7.17, 17.06], [3.38, 5.98, 17.06], [3.38, 9.56, 18.75], [5.07, 8.37, 18.75], [5.07, 7.17, 20.44], [3.38, 5.98, 20.44], [3.38, 4.78, 22.13], [5.07, 8.37, 22.13], [5.07, 7.17, 23.82], [3.38, 5.98, 23.82], [3.38, 4.77, 25.49], [5.07, 8.37, 25.5], [5.07, 7.14, 27.15], [3.39, 5.97, 27.18], [3.43, 4.8, 28.84], [4.96, 8.25, 28.9], [3.96, 8.28, 43.63], [6.21, 6.68, 43.63], [1.7, 7.48, 42.28], [6.22, 9.07, 42.28], [6.22, 6.68, 40.82], [3.96, 8.28, 40.82], [6.22, 9.07, 39.39], [1.71, 7.48, 39.39], [3.96, 8.28, 37.95], [6.22, 6.68, 37.95], [1.71, 7.48, 36.51], [6.22, 9.07, 36.51], [6.22, 6.69, 35.09], [3.97, 8.28, 35.04], [6.22, 9.07, 33.64], [1.72, 7.46, 33.67], [3.98, 8.3, 32.13], [6.19, 6.68, 32.19], [1.64, 7.34, 30.89], [6.27, 9.19, 30.82], [6.21, 1.9, 43.63], [1.71, 0.31, 43.63], [3.96, 1.11, 42.28], [1.71, 2.7, 42.28], [1.71, 0.31, 40.82], [6.22, 1.9, 40.82], [1.71, 2.7, 39.39], [3.96, 1.1, 39.39], [6.22, 1.9, 37.95], [1.71, 0.31, 37.95], [3.96, 1.1, 36.51], [1.71, 2.7, 36.51], [1.71, 0.29, 35.09], [6.2, 1.9, 35.07], [1.69, 2.65, 33.69], [3.92, 1.1, 33.61], [6.14, 1.94, 32.27], [1.76, 0.25, 32.14], [4.02, 1.16, 30.57], [1.66, 2.6, 30.95], [1.71, 5.09, 43.63], [3.96, 3.5, 43.63], [6.21, 4.3, 42.28], [3.97, 5.88, 42.28], [3.96, 3.5, 40.82], [1.71, 5.09, 40.82], [3.96, 5.88, 39.39], [6.22, 4.29, 39.39], [1.71, 5.09, 37.95], [3.96, 3.49, 37.95], [6.22, 4.29, 36.51], [3.96, 5.88, 36.51], [3.97, 3.5, 35.05], [1.72, 5.08, 35.07], [3.99, 5.92, 33.61], [6.23, 4.32, 33.65], [1.77, 5.04, 32.24], [3.96, 3.53, 32.13], [6.29, 4.36, 30.82], [3.94, 5.96, 30.58]], "relaxed_positions_A": [[1.69, 2.12, 7.29], [6.76, 1.12, 6.77], [6.76, 4.78, 8.59], [1.69, 3.61, 8.61], [1.69, 2.38, 10.31], [0.0, 1.19, 10.3], [0.0, 0.0, 11.99], [1.69, 3.59, 11.99], [1.69, 2.39, 13.68], [0.0, 1.2, 13.68], [0.0, 0.0, 15.37], [1.69, 3.59, 15.37], [1.69, 2.39, 17.06], [0.0, 1.2, 17.06], [0.0, 4.78, 18.75], [1.69, 3.59, 18.75], [1.69, 2.39, 20.44], [0.0, 1.2, 20.44], [0.0, 0.0, 22.13], [1.69, 3.59, 22.13], [1.69, 2.39, 23.82], [0.0, 1.2, 23.82], [0.0, 0.0, 25.51], [1.68, 3.58, 25.51], [1.71, 2.37, 27.19], [6.75, 1.2, 27.23], [6.69, 9.37, 28.73], [1.74, 3.63, 28.86], [1.69, 6.9, 7.29], [6.76, 5.9, 6.77], [6.76, 9.56, 8.59], [1.69, 8.39, 8.61], [1.69, 7.16, 10.31], [0.0, 5.97, 10.3], [0.0, 4.78, 11.99], [1.69, 8.37, 11.99], [1.69, 7.17, 13.68], [0.0, 5.98, 13.68], [0.0, 4.78, 15.37], [1.69, 8.37, 15.37], [1.69, 7.17, 17.06], [0.0, 5.98, 17.06], [0.0, 9.56, 18.75], [1.69, 8.37, 18.75], [1.69, 7.17, 20.44], [0.0, 5.98, 20.44], [0.0, 4.78, 22.13], [1.69, 8.37, 22.13], [1.69, 7.17, 23.82], [0.0, 5.98, 23.82], [0.0, 4.78, 25.51], [1.69, 8.36, 25.51], [1.7, 7.14, 27.18], [6.75, 5.97, 27.23], [6.73, 4.6, 28.74], [1.7, 8.41, 28.81], [5.07, 2.12, 7.29], [3.38, 1.12, 6.77], [3.38, 4.78, 8.59], [5.07, 3.61, 8.61], [5.07, 2.38, 10.31], [3.38, 1.19, 10.3], [3.38, 0.0, 11.99], [5.07, 3.59, 11.99], [5.07, 2.39, 13.68], [3.38, 1.2, 13.68], [3.38, 0.0, 15.37], [5.07, 3.59, 15.37], [5.07, 2.39, 17.06], [3.38, 1.2, 17.06], [3.38, 4.78, 18.75], [5.07, 3.59, 18.75], [5.07, 2.39, 20.44], [3.38, 1.2, 20.44], [3.38, 0.0, 22.13], [5.07, 3.59, 22.13], [5.07, 2.39, 23.82], [3.38, 1.2, 23.82], [3.38, 9.55, 25.5], [5.07, 3.59, 25.5], [5.07, 2.37, 27.15], [3.39, 1.19, 27.19], [3.4, 0.02, 28.85], [4.96, 3.46, 28.94], [5.07, 6.9, 7.29], [3.38, 5.9, 6.77], [3.38, 9.56, 8.59], [5.07, 8.39, 8.61], [5.07, 7.16, 10.31], [3.38, 5.97, 10.3], [3.38, 4.78, 11.99], [5.07, 8.37, 11.99], [5.07, 7.17, 13.68], [3.38, 5.98, 13.68], [3.38, 4.78, 15.37], [5.07, 8.37, 15.37], [5.07, 7.17, 17.06], [3.38, 5.98, 17.06], [3.38, 9.56, 18.75], [5.07, 8.37, 18.75], [5.07, 7.17, 20.44], [3.38, 5.98, 20.44], [3.38, 4.78, 22.13], [5.07, 8.37, 22.13], [5.07, 7.17, 23.82], [3.38, 5.98, 23.82], [3.37, 4.76, 25.49], [5.08, 8.37, 25.51], [5.06, 7.14, 27.15], [3.38, 5.96, 27.17], [3.42, 4.81, 28.84], [4.92, 8.22, 28.93], [3.97, 8.3, 43.68], [6.23, 6.71, 43.67], [1.72, 7.51, 42.33], [6.23, 9.09, 42.33], [6.23, 6.71, 40.87], [3.97, 8.3, 40.87], [6.23, 9.1, 39.44], [1.72, 7.5, 39.44], [3.97, 8.3, 38.0], [6.23, 6.71, 38.0], [1.72, 7.5, 36.55], [6.23, 9.1, 36.55], [6.22, 6.71, 35.13], [3.98, 8.31, 35.09], [6.23, 9.08, 33.65], [1.73, 7.48, 33.7], [3.99, 8.35, 32.14], [6.19, 6.71, 32.23], [1.65, 7.43, 30.97], [6.27, 9.25, 30.79], [6.23, 1.93, 43.68], [1.72, 0.33, 43.67], [3.97, 1.13, 42.33], [1.73, 2.72, 42.33], [1.72, 0.33, 40.87], [6.23, 1.93, 40.87], [1.72, 2.72, 39.44], [3.98, 1.13, 39.44], [6.23, 1.93, 38.0], [1.72, 0.33, 38.0], [3.97, 1.13, 36.55], [1.72, 2.72, 36.55], [1.71, 0.32, 35.13], [6.21, 1.91, 35.12], [1.7, 2.7, 33.74], [3.93, 1.12, 33.67], [6.14, 1.95, 32.3], [1.76, 0.29, 32.23], [4.01, 1.18, 30.55], [1.68, 2.62, 31.0], [1.72, 5.11, 43.68], [3.97, 3.52, 43.67], [6.22, 4.32, 42.33], [3.98, 5.91, 42.33], [3.98, 3.52, 40.87], [1.72, 5.11, 40.87], [3.98, 5.91, 39.44], [6.23, 4.32, 39.44], [1.72, 5.11, 38.0], [3.97, 3.52, 38.0], [6.23, 4.32, 36.55], [3.97, 5.91, 36.55], [4.0, 3.54, 35.09], [1.74, 5.11, 35.12], [4.0, 5.94, 33.61], [6.26, 4.36, 33.66], [1.8, 5.07, 32.2], [3.97, 3.53, 32.22], [6.27, 4.37, 30.84], [3.92, 6.0, 30.55]], "largest_force_eV_per_A": 0.014}, "notes_on_the_results": {"warnings": ["Alone, the slab of BAs has states deep in its gap, as a face that isn't fully reconstructed does. Its bare levels, the dipole and the work may therefore be far from a real surface's, and so may the line-up where the crystals hardly bond."]}, "run_times": ["structure search with the learned potential PET-MAD and D3 (172 atoms): 440 s on 16 vCPUs (Intel Xeon).", "r²SCAN+rVV10 potentials and edges of a bulk crystal in our DFT code (2 atoms): 4 s on 16 vCPUs (AMD EPYC).", "HSE06 band edges of a bulk crystal in our DFT code (2 atoms): 8 s on 16 vCPUs (Intel Xeon).", "r²SCAN+rVV10 relaxation of a slab in our DFT code, 7 runs (60 to 172 atoms): 74 to 1,844 s each on 16 vCPUs (AMD EPYC, Intel Xeon).", "r²SCAN+rVV10 single point of a slab in our DFT code, 6 runs (60 to 172 atoms): 93 to 1,329 s each on 16 vCPUs (AMD EPYC, Intel Xeon).", "r²SCAN+rVV10 single point of a slab in our DFT code (172 atoms): 294 s on 60 vCPUs (Intel Xeon)."]}